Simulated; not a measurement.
{"formula": "YAgP2S6", "space_group": "P-31c", "property": "orbital make-up of the electronic states", "method": {"name": "r²SCAN+rVV10, with Löwdin's projections of the states", "program": "our DFT code", "known_error": "In our tests on 61 crystals, our DFT code and VASP agreed within 0.05 eV on a centre and 1 point on a share nine times in ten, but another choice of orbitals often changes a share by 10 to 60% of itself, and typically moves a centre by 0.1 eV, or by 0.3 for an early metal's d and 0.7 for a metal's p."}, "notes": ["Our DFT code projects the states on free atoms' orbitals, made orthogonal by Löwdin's method, and our own script averages over energy, so counts and shares are approximate.", "A shell's centre is the mean energy of the middle 80% of its filled states, over all its element's atoms, and its marks are the means around their 10% and 90% points. Its count includes its share of the bonds, so a formally empty shell has one too.", "Energies are from the valence-band top, and states are counted down to −12 eV, or −17 for Y 4d, P 3p and S 3p. A shell may have gaps between its marks, so its centre is a mean and needn't be a level. Weight in a distant band can pull a mark far out, and the centre too.", "The shares of the highest filled and the lowest empty state are means over any states that are degenerate with them. Those within 0.3 eV can differ, since a flatter band nearby can outweigh that state.", "The rest of the states lies in shells that aren't named, such as most elements' outer s, or in no orbital, as between the atoms. Most metals' empty p shells aren't projected on, so their neighbours' counts and shares take in part of that weight.", "The d shell of Y is wide enough to take in part of the neighbours' states, so its weight in the filled states can be too high.", "The remaining notes are on the crystal's structure and ground state.", "r²SCAN+rVV10 puts Cu's and Ag's filled d levels too high, so such a compound's gap is typically 0.6 to 1.1 eV too narrow, and can close."], "values": {"filled_shells": {"Ag 4d": {"electrons_per_atom": 9.9, "centre_eV": -2.76, "lower_mark_eV": -3.5, "upper_mark_eV": -0.9}, "Y 4d": {"electrons_per_atom": 1.7, "centre_eV": null, "lower_mark_eV": null, "upper_mark_eV": -1.0}, "P 3p": {"electrons_per_atom": 2.9, "centre_eV": null, "lower_mark_eV": null, "upper_mark_eV": -2.9}, "S 3p": {"electrons_per_atom": 4.6, "centre_eV": -2.64, "lower_mark_eV": -5.9, "upper_mark_eV": -0.6}}, "shares_within_0.3_eV_of_the_valence_band_top_percent": {"S 3p": 69, "Ag 4d": 23, "Y 4d": 2, "P 3p": 2, "the rest": 4}, "shares_within_0.3_eV_of_the_conduction_band_bottom_percent": {"Y 4d": 49, "S 3p": 20, "P 3p": 12, "Ag 4d": 2, "the rest": 18}, "shares_of_the_highest_filled_state_percent": {"S 3p": 73, "Ag 4d": 21, "P 3p": 1, "Y 4d": 1, "the rest": 4}, "shares_of_the_lowest_empty_state_percent": {"Y 4d": 47, "S 3p": 20, "P 3p": 12, "Ag 4d": 3, "the rest": 18}}, "structure": {"cell": {"a": 6.312, "c": 13.005}, "sites": [["Ag", "2c", "1/3", "2/3", 0.25], ["Y", "2a", 0, 0, 0.25], ["P", "4f", "1/3", "2/3", 0.664], ["S", "12i", 0.0289, 0.3555, 0.6193]], "relaxed_in": "r²SCAN+rVV10", "starting_structure": "a guess, made by putting other elements into another crystal's structure, and relaxing or resizing it with learned potentials"}, "ground_state": {"method": "r²SCAN+rVV10", "program": "our DFT code", "energy_above_hull_meV_per_atom": 3, "magnetic_order": "none"}, "notes_on_the_results": {"notes": ["Part of Y 4d lies far down, among the s bands, which pull its lower mark down to −11.8 eV, and can pull its centre too, which comes out at −3.63 eV, so neither is given as a value.", "Part of P 3p lies far down, among the s bands, which pull its lower mark down to −13.1 eV, and can pull its centre too, which comes out at −7.36 eV, so neither is given as a value."]}, "run_times": {"this_property": ["Our DFT code, r²SCAN+rVV10 single point with density of states (20 atoms, 75 k-points, 500-point k-mesh for the density of states): 23 s on 16 vCPUs (AMD EPYC)."]}}